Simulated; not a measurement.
{"material": "Fm-3m LaSe(100) on P6₃/mmc CuScO₂(10-10)", "family": "metals on semiconductors and insulators", "design": {"substrate": "CuScO2", "film": "LaSe", "fit": 1}, "method": "One abrupt interface between two stoichiometric slabs in vacuum, at 0 K, with the film strained to the substrate. Indices are on the axes of each space group's standard setting. Each crystal was relaxed beforehand in r²SCAN+rVV10 in VASP. The learned potential PET-MAD ranked its faces and endings, and with D3 chose the arrangement, and but for magnetic metals and some other magnets set the film's thinning and inner displacements and each slab's far face, which DFT holds as they are. r²SCAN+rVV10 in our DFT code (PAW, 480 eV, dipole correction) relaxed up to 6 Å on each side of the interface, and the same atoms of each slab alone, for up to three pairs of endings. The values are those of the pair with the highest work of separation less the cost of its two cuts, which is the potential's less what the bare slabs gain in DFT. Band edges are those of the unstrained bulk crystals in HSE06, plus any spin–orbit shift from r²SCAN in VASP, lined up by the atoms' potentials in each slab's middle, and followed to the interface along any field there.", "check_against_measurements": {"summary": "The barriers were compared with published measurements on 249 pairs, whatever face was measured and with a pair's two barriers related by its measured gap, and were 0.45 eV off for electrons and 0.53 for holes (root mean square), with the largest misses on wide gaps. Their differences between two substrates under one metal beat predicting none, though for electrons only narrowly without the gaps of over 5 eV, but those between two metals on one substrate didn't: they were 0.44 eV off against 0.38, though 70% of those measured at 0.2 eV or more had the right sign. The works were compared with those of 62 pairs, mostly from liquid drops on ceramics or glass and then raised by 28% (the median by which the solid metals' calculated surface energies exceed their liquids' measured surface tensions), and were 0.76 J/m² too high on average, most of all on nitrides, SiC and diamond, and their differences were worse than predicting none (1.04 against 0.54 J/m²). The dipole is unchecked. Where two metals' barriers were calculated to differ by 0.65 eV or more, the measured difference was typically a third of that, so a ranking of metals is the calculation's, and may not hold in real contacts. The 25 electron barriers that were calculated at 0.6 eV or less, with 1.5 eV or more for holes, were 0.5 eV too low on average. About a fifth of the library was added after this comparison: most of its magnets, ordered alloys and semimetals, every crystal of over 24 atoms, and those with Pr, Nd or a noble gas. Eleven electron barriers with those metals, seven of them Cr's, were then 0.77 eV off, or 0.43 without Cr on BN, which was 2.2 eV too low. Three more were stopped unfinished.", "properties": {"electron barrier": {"bar": "missed, with an error in a change of substrate of 0.63 eV, against a bar of 0.40 and 1.31 for predicting no change", "least_change_taken_as_resolved": "0.65 eV"}, "hole barrier": {"bar": "missed, with an error in a change of substrate of 0.80 eV, against a bar of 0.40 and 1.71 for predicting no change", "least_change_taken_as_resolved": "0.8 eV"}}, "failed": {"a barrier's change between two metals on one substrate": "an error of 0.44 eV, against a bar of 0.40 and 0.38 for predicting no change", "work of separation": "an error in a change of 1.04 J/m², against a bar of 0.45 and 0.54 for predicting no change"}}, "known_limit": "Against measurements of liquid metals on crystals with a gap, this method's works of separation did worse than predicting no change. They are those of ideal, clean faces, and can be many times the measured ones, above all on diamond, SiC and nitrides.", "warnings": ["Nothing tests how far the two crystals would react in time, or whether this interface could be grown. Other faces, endings or oxygen contents can give very different values."], "caution": "Some of these results are doubtful; see the notes after them.", "substrate": {"formula": "CuScO2", "space_group": "P6_3/mmc", "lattice_lengths_A": [3.212, 3.212, 11.378], "face": "(10-10)", "cells_in_the_ending": 1, "outer_planes_before_relaxing": "CuO₂, Sc₂ at 0.9 Å, CuO₂ at 1.9 Å, CuO₂ at 2.8 Å", "on_the_relaxed_bare_face": "each element's outermost atom lies at a depth of 0.0 Å for O, 0.1 Å for Cu and 0.9 Å for Sc", "hse06_gap_eV": 3.65, "r2scan_rvv10_gap_without_spin_orbit_coupling_eV": 2.55, "spin_orbit_coupling_included": true, "bare_ionisation_energy_eV": 5.73, "bare_electron_affinity_eV": 2.08}, "film": {"formula": "LaSe", "space_group": "Fm-3m", "lattice_lengths_A": [6.083, 6.083, 6.083], "face": "(100)", "cells_in_the_ending": 1, "outer_planes_before_relaxing": "LaSe, LaSe at 3.0 Å", "on_the_relaxed_bare_face": "each element's outermost atom lies at a depth of 0.0 Å for Se and 0.3 Å for La", "note": "The lattice lengths are the unstrained crystal's, and the bare levels the strained film's.", "bare_work_function_eV": 2.32}, "fit": "6 cells of LaSe(100) on 3 of CuScO₂(10-10), with [03-1] along [1-210], in 109.6 Å² and 216 atoms; the film is strained by +2.3% and −3.5% in the plane and +0.4% along its normal", "values": {"electron_barrier_eV": 1.33, "hole_barrier_eV": 2.32, "work_of_separation_J_per_m2": 0.92, "shortest_distance_across_A": 2.19, "interface_dipole_eV": -1.09}, "standard_errors": {}, "definitions": {"electron_barrier_eV": "The substrate's conduction edge less the Fermi level.", "hole_barrier_eV": "The Fermi level less the substrate's valence edge.", "work_of_separation_J_per_m2": "The energy to part the interface into two relaxed slabs, with the film still strained.", "shortest_distance_across_A": "The shortest distance between an atom of the substrate and one of the film.", "interface_dipole_eV": "How far joining raises the film's levels against the substrate's, from where a common vacuum level puts them."}, "search": ["the learned potential PET-MAD, with D3's dispersion, relaxed 32 placings, and has a work of separation of 1.00 J/m² for this one", "CuScO₂ ends, before relaxing and in one cell of its face, in CuO₂, Sc₂ at 0.9 Å, CuO₂ at 1.9 Å, CuO₂ at 2.8 Å", "LaSe ends, before relaxing and in one cell of its face, in LaSe, LaSe at 3.0 Å"], "other_endings": [], "bonding": "shortest distance across 2.19 Å (La–O, the film's atom first); contacts within 1.17 times their covalent radii and 0.7 Å of both atoms' shortest: La–O 4.6 per nm² at 2.19–2.43 Å, Se–Cu 0.9 per nm² at 2.49 Å, La–Cu 1.8 per nm² at 2.94–3.01 Å", "structure": {"cell_A": [[-9.636, 0.0, 0.0], [-3.212, -11.378, 0.0], [0.0, 0.0, 43.2]], "symbols": "Cu O O Sc Sc Cu O O Cu O O Sc Sc Cu O O Cu O O Sc Sc Cu O O Cu O O Sc Sc Cu O O Cu O O Sc Sc Cu O O Cu O O Sc Sc Cu O O Cu O O Sc Sc Cu O O Cu O O Sc Sc Cu O O Cu O O Sc Sc Cu O O Cu O O Sc Sc Cu O O Cu O O Sc Sc Cu O O Cu O O Sc Sc Cu O O Cu O O Sc Sc Cu O O Cu O O Sc Sc Cu O O Cu O O Sc Sc Cu O O Cu O O Sc Sc Cu O O Cu O O Sc Sc Cu O O Cu O O Sc Sc Cu O O Cu O O Sc Sc Cu O O Cu O O Sc Sc Cu O O Cu O O Sc Sc Cu O O La Se La Se La Se La Se La Se La Se La Se La Se La Se La Se La Se La Se La Se La Se La Se La Se La Se La Se La Se La Se La Se La Se La Se La Se", "substrate_atoms": 168, "positions_from_the_learned_potential_A": [[-8.03, -8.54, 6.55], [-8.03, -10.35, 6.51], [-8.04, -6.72, 6.52], [-9.64, -11.17, 7.39], [-9.64, -5.9, 7.39], [-8.03, -2.85, 8.39], [-8.03, -1.02, 8.25], [-8.03, -4.67, 8.24], [-9.64, -8.53, 9.25], [-9.64, -10.36, 9.25], [-9.64, -6.71, 9.25], [-4.82, -0.05, 10.12], [-8.03, -5.63, 10.12], [-9.64, -2.84, 11.03], [-9.64, -1.03, 11.06], [-9.64, -4.66, 11.06], [-8.03, -8.53, 11.96], [-8.03, -10.36, 11.96], [-8.03, -6.71, 11.96], [-6.42, 0.0, 12.89], [-9.64, -5.69, 12.89], [-8.03, -2.84, 13.82], [-8.03, -1.02, 13.82], [-8.03, -4.67, 13.82], [-9.64, -8.53, 14.74], [-9.64, -10.36, 14.74], [-9.64, -6.71, 14.74], [-4.82, 0.0, 15.67], [-8.03, -5.69, 15.67], [-6.42, -2.84, 16.6], [-6.42, -1.02, 16.6], [-6.42, -4.67, 16.6], [-8.03, -8.53, 17.52], [-8.03, -10.36, 17.52], [-8.03, -6.71, 17.52], [-6.42, 0.0, 18.45], [-9.64, -5.69, 18.45], [-8.03, -2.84, 19.38], [-8.03, -1.02, 19.38], [-8.03, -4.67, 19.38], [-9.64, -8.54, 20.37], [-9.63, -10.37, 20.34], [-9.65, -6.72, 20.32], [-8.04, -11.37, 21.19], [-8.03, -5.74, 21.15], [-6.44, -2.86, 22.25], [-6.43, -1.03, 22.2], [-6.44, -4.69, 22.13], [-8.14, -8.56, 23.05], [-8.07, -10.39, 23.19], [-8.07, -6.72, 23.14], [-6.42, -0.19, 24.01], [-9.6, -5.53, 23.88], [-8.29, -2.72, 24.61], [-8.14, -0.85, 25.11], [-7.97, -4.58, 24.94], [-4.82, -8.54, 6.55], [-4.82, -10.35, 6.51], [-4.83, -6.72, 6.52], [-6.42, -11.17, 7.39], [-6.43, -5.9, 7.39], [-4.82, -2.85, 8.39], [-4.81, -1.02, 8.25], [-4.82, -4.67, 8.24], [-6.42, -8.53, 9.25], [-6.42, -10.36, 9.25], [-6.43, -6.71, 9.25], [-1.61, -0.05, 10.12], [-4.82, -5.63, 10.12], [-6.42, -2.84, 11.03], [-6.42, -1.03, 11.06], [-6.43, -4.66, 11.06], [-4.82, -8.53, 11.96], [-4.82, -10.36, 11.96], [-4.82, -6.71, 11.96], [-3.21, 0.0, 12.89], [-6.42, -5.69, 12.89], [-4.82, -2.84, 13.82], [-4.82, -1.02, 13.82], [-4.82, -4.67, 13.82], [-6.42, -8.53, 14.74], [-6.42, -10.36, 14.74], [-6.42, -6.71, 14.74], [-1.61, 0.0, 15.67], [-4.82, -5.69, 15.67], [-3.21, -2.84, 16.6], [-3.21, -1.02, 16.6], [-3.21, -4.67, 16.6], [-4.82, -8.53, 17.52], [-4.82, -10.36, 17.52], [-4.82, -6.71, 17.52], [-3.21, 0.0, 18.45], [-6.42, -5.69, 18.45], [-4.82, -2.84, 19.38], [-4.82, -1.02, 19.38], [-4.82, -4.67, 19.38], [-6.43, -8.54, 20.32], [-6.44, -10.36, 20.33], [-6.41, -6.71, 20.33], [-4.82, -11.33, 21.15], [-4.81, -5.7, 21.19], [-3.19, -2.84, 22.26], [-3.19, -1.0, 22.13], [-3.21, -4.67, 22.2], [-4.72, -8.52, 23.08], [-4.78, -10.36, 23.15], [-4.78, -6.69, 23.18], [-3.18, -0.07, 23.89], [-6.45, -5.62, 23.88], [-4.83, -2.86, 24.49], [-4.64, -1.05, 24.91], [-4.99, -4.66, 24.91], [-11.24, -8.54, 6.55], [-11.24, -10.35, 6.51], [-11.25, -6.72, 6.52], [-3.21, -11.17, 7.39], [-3.22, -5.9, 7.39], [-1.6, -2.85, 8.39], [-1.6, -1.02, 8.25], [-1.61, -4.67, 8.24], [-3.21, -8.53, 9.25], [-3.21, -10.36, 9.25], [-3.21, -6.71, 9.25], [-8.03, -0.05, 10.12], [-1.61, -5.63, 10.12], [-3.21, -2.84, 11.03], [-3.21, -1.03, 11.06], [-3.21, -4.66, 11.06], [-11.24, -8.53, 11.96], [-11.24, -10.36, 11.96], [-11.24, -6.71, 11.96], [-9.64, 0.0, 12.89], [-3.21, -5.69, 12.89], [-1.61, -2.84, 13.82], [-1.61, -1.02, 13.82], [-1.61, -4.67, 13.82], [-3.21, -8.53, 14.74], [-3.21, -10.36, 14.74], [-3.21, -6.71, 14.74], [-8.03, 0.0, 15.67], [-11.24, -5.69, 15.67], [-9.64, -2.84, 16.6], [-9.64, -1.02, 16.6], [-9.64, -4.67, 16.6], [-11.24, -8.53, 17.52], [-11.24, -10.36, 17.52], [-11.24, -6.71, 17.52], [-9.64, 0.0, 18.45], [-3.21, -5.69, 18.45], [-1.61, -2.84, 19.38], [-1.61, -1.02, 19.38], [-1.61, -4.67, 19.38], [-3.2, -8.53, 20.36], [-3.2, -10.35, 20.33], [-3.22, -6.7, 20.34], [-11.23, -11.33, 21.19], [-11.25, -5.74, 21.19], [-9.63, -2.85, 22.31], [-9.64, -1.03, 22.1], [-9.62, -4.67, 22.1], [-11.24, -8.54, 23.04], [-11.24, -10.4, 23.16], [-11.24, -6.68, 23.15], [-9.67, -0.17, 23.88], [-3.21, -5.51, 24.01], [-1.35, -2.99, 24.59], [-1.66, -1.13, 24.94], [-1.5, -4.86, 25.11], [-7.5, -6.67, 36.38], [-6.7, -3.83, 36.69], [-6.7, -3.83, 33.52], [-7.5, -6.68, 33.47], [-7.48, -6.7, 30.47], [-6.7, -3.84, 30.32], [-6.62, -3.94, 26.94], [-7.48, -6.72, 27.32], [-11.25, -8.57, 36.38], [-10.45, -5.72, 36.69], [-10.45, -5.73, 33.52], [-11.25, -8.57, 33.47], [-11.25, -8.57, 30.43], [-10.44, -5.72, 30.4], [-10.52, -5.68, 27.35], [-11.25, -8.58, 27.19], [-5.36, -10.47, 36.38], [-4.56, -7.62, 36.69], [-4.56, -7.62, 33.52], [-5.36, -10.47, 33.47], [-5.38, -10.45, 30.48], [-4.55, -7.62, 30.48], [-4.54, -7.62, 27.57], [-5.39, -10.42, 27.33], [-5.9, -0.98, 36.38], [-8.3, -9.52, 36.69], [-8.31, -9.52, 33.52], [-5.9, -0.99, 33.47], [-5.9, -0.99, 30.55], [-8.32, -9.52, 30.49], [-8.33, -9.53, 27.58], [-5.93, -1.03, 27.6], [-9.65, -2.88, 36.38], [-8.84, -0.04, 36.69], [-8.84, -0.04, 33.52], [-9.65, -2.88, 33.47], [-9.65, -2.88, 30.53], [-8.85, -0.04, 30.4], [-8.78, -0.09, 27.35], [-9.65, -2.88, 27.53], [-3.76, -4.78, 36.38], [-2.95, -1.93, 36.69], [-2.95, -1.94, 33.52], [-3.76, -4.78, 33.47], [-3.75, -4.78, 30.55], [-2.95, -1.92, 30.32], [-3.03, -1.82, 26.91], [-3.72, -4.73, 27.6]], "relaxed_positions_A": [[-8.03, -8.54, 6.55], [-8.03, -10.35, 6.51], [-8.04, -6.72, 6.52], [-9.64, -11.17, 7.39], [-9.64, -5.9, 7.39], [-8.03, -2.85, 8.39], [-8.03, -1.02, 8.25], [-8.03, -4.67, 8.24], [-9.64, -8.53, 9.25], [-9.64, -10.36, 9.25], [-9.64, -6.71, 9.25], [-4.82, -0.05, 10.12], [-8.03, -5.63, 10.12], [-9.64, -2.84, 11.03], [-9.64, -1.03, 11.06], [-9.64, -4.66, 11.06], [-8.03, -8.53, 11.96], [-8.03, -10.36, 11.96], [-8.03, -6.71, 11.96], [-6.42, 0.0, 12.89], [-9.64, -5.69, 12.89], [-8.03, -2.84, 13.82], [-8.03, -1.02, 13.82], [-8.03, -4.67, 13.82], [-9.64, -8.53, 14.74], [-9.64, -10.36, 14.74], [-9.64, -6.71, 14.74], [-4.82, 0.0, 15.67], [-8.03, -5.69, 15.67], [-6.42, -2.84, 16.6], [-6.42, -1.02, 16.6], [-6.42, -4.67, 16.6], [-8.03, -8.53, 17.52], [-8.03, -10.36, 17.52], [-8.03, -6.71, 17.52], [-6.42, 0.0, 18.45], [-9.64, -5.69, 18.45], [-8.03, -2.84, 19.38], [-8.03, -1.02, 19.38], [-8.03, -4.67, 19.38], [-9.64, -8.55, 20.31], [-9.64, -10.36, 20.3], [-9.63, -6.73, 20.28], [-8.05, -11.34, 21.21], [-8.05, -5.7, 21.2], [-6.41, -2.86, 22.14], [-6.45, -1.03, 22.2], [-6.42, -4.68, 22.17], [-8.1, -8.53, 23.04], [-8.07, -10.35, 23.14], [-8.08, -6.7, 23.1], [-6.45, -0.08, 24.01], [-9.62, -5.49, 23.92], [-9.16, -3.08, 25.2], [-8.09, -0.38, 25.28], [-7.94, -4.8, 25.13], [-4.82, -8.54, 6.55], [-4.82, -10.35, 6.51], [-4.83, -6.72, 6.52], [-6.42, -11.17, 7.39], [-6.43, -5.9, 7.39], [-4.82, -2.85, 8.39], [-4.81, -1.02, 8.25], [-4.82, -4.67, 8.24], [-6.42, -8.53, 9.25], [-6.42, -10.36, 9.25], [-6.43, -6.71, 9.25], [-1.61, -0.05, 10.12], [-4.82, -5.63, 10.12], [-6.42, -2.84, 11.03], [-6.42, -1.03, 11.06], [-6.43, -4.66, 11.06], [-4.82, -8.53, 11.96], [-4.82, -10.36, 11.96], [-4.82, -6.71, 11.96], [-3.21, 0.0, 12.89], [-6.42, -5.69, 12.89], [-4.82, -2.84, 13.82], [-4.82, -1.02, 13.82], [-4.82, -4.67, 13.82], [-6.42, -8.53, 14.74], [-6.42, -10.36, 14.74], [-6.42, -6.71, 14.74], [-1.61, 0.0, 15.67], [-4.82, -5.69, 15.67], [-3.21, -2.84, 16.6], [-3.21, -1.02, 16.6], [-3.21, -4.67, 16.6], [-4.82, -8.53, 17.52], [-4.82, -10.36, 17.52], [-4.82, -6.71, 17.52], [-3.21, 0.0, 18.45], [-6.42, -5.69, 18.45], [-4.82, -2.84, 19.38], [-4.82, -1.02, 19.38], [-4.82, -4.67, 19.38], [-6.43, -8.53, 20.29], [-6.45, -10.34, 20.29], [-6.41, -6.71, 20.31], [-4.81, -11.33, 21.21], [-4.79, -5.74, 21.24], [-3.18, -2.85, 22.3], [-3.22, -1.01, 22.06], [-3.23, -4.7, 22.13], [-4.74, -8.53, 23.09], [-4.82, -10.37, 23.09], [-4.76, -6.7, 23.22], [-3.25, -0.2, 23.93], [-6.44, -5.67, 23.93], [-4.17, -2.86, 24.63], [-4.85, -1.0, 24.88], [-5.05, -4.65, 25.0], [-11.24, -8.54, 6.55], [-11.24, -10.35, 6.51], [-11.25, -6.72, 6.52], [-3.21, -11.17, 7.39], [-3.22, -5.9, 7.39], [-1.6, -2.85, 8.39], [-1.6, -1.02, 8.25], [-1.61, -4.67, 8.24], [-3.21, -8.53, 9.25], [-3.21, -10.36, 9.25], [-3.21, -6.71, 9.25], [-8.03, -0.05, 10.12], [-1.61, -5.63, 10.12], [-3.21, -2.84, 11.03], [-3.21, -1.03, 11.06], [-3.21, -4.66, 11.06], [-11.24, -8.53, 11.96], [-11.24, -10.36, 11.96], [-11.24, -6.71, 11.96], [-9.64, 0.0, 12.89], [-3.21, -5.69, 12.89], [-1.61, -2.84, 13.82], [-1.61, -1.02, 13.82], [-1.61, -4.67, 13.82], [-3.21, -8.53, 14.74], [-3.21, -10.36, 14.74], [-3.21, -6.71, 14.74], [-8.03, 0.0, 15.67], [-11.24, -5.69, 15.67], [-9.64, -2.84, 16.6], [-9.64, -1.02, 16.6], [-9.64, -4.67, 16.6], [-11.24, -8.53, 17.52], [-11.24, -10.36, 17.52], [-11.24, -6.71, 17.52], [-9.64, 0.0, 18.45], [-3.21, -5.69, 18.45], [-1.61, -2.84, 19.38], [-1.61, -1.02, 19.38], [-1.61, -4.67, 19.38], [-3.2, -8.53, 20.3], [-3.21, -10.34, 20.28], [-3.22, -6.72, 20.29], [-11.28, -11.36, 21.24], [-11.23, -5.7, 21.23], [-9.63, -2.84, 22.87], [-9.65, -1.03, 22.09], [-9.61, -4.65, 22.05], [-11.28, -8.5, 22.98], [-11.27, -10.34, 23.05], [-11.25, -6.65, 23.04], [-9.7, -0.22, 23.97], [-3.15, -5.41, 24.09], [-1.79, -2.85, 24.42], [-1.71, -0.68, 25.18], [-1.44, -5.63, 25.37], [-7.24, -6.64, 36.66], [-6.43, -3.8, 36.96], [-6.44, -3.8, 33.8], [-7.24, -6.64, 33.75], [-7.24, -6.66, 30.74], [-6.45, -3.81, 30.63], [-6.39, -3.94, 26.8], [-7.17, -6.7, 27.65], [-10.99, -8.54, 36.66], [-10.18, -5.69, 36.96], [-10.18, -5.7, 33.8], [-10.99, -8.54, 33.75], [-10.98, -8.54, 30.7], [-10.19, -5.69, 30.63], [-10.24, -5.7, 27.39], [-10.96, -8.56, 27.6], [-5.1, -10.43, 36.66], [-4.29, -7.59, 36.96], [-4.29, -7.59, 33.8], [-5.1, -10.43, 33.75], [-5.09, -10.42, 30.77], [-4.28, -7.57, 30.76], [-4.24, -7.58, 27.83], [-5.12, -10.36, 27.75], [-5.63, -0.95, 36.66], [-8.04, -9.48, 36.96], [-8.04, -9.49, 33.8], [-5.63, -0.95, 33.75], [-5.61, -0.98, 30.79], [-8.04, -9.51, 30.76], [-8.05, -9.52, 27.84], [-5.66, -1.06, 27.82], [-9.38, -2.85, 36.66], [-8.58, -0.0, 36.96], [-8.58, -0.01, 33.8], [-9.38, -2.85, 33.75], [-9.37, -2.86, 30.78], [-8.57, -0.02, 30.65], [-8.53, -0.03, 27.44], [-9.36, -2.86, 27.68], [-3.49, -4.74, 36.66], [-2.69, -1.9, 36.96], [-2.69, -1.9, 33.8], [-3.49, -4.75, 33.75], [-3.51, -4.72, 30.79], [-2.66, -1.89, 30.6], [-2.69, -1.78, 27.01], [-3.49, -4.67, 27.82]], "largest_force_eV_per_A": 0.028}, "notes_on_the_results": {"warnings": ["The crystals have begun to react or mix, and the values include that. These atoms have lost at least half of their shortest bonds to their own crystal, and are bonded to the other: 1 Cu of CuScO₂ (from O to Se), 2 O of CuScO₂ (from Cu to La) and 1 Cu of CuScO₂ (from O to La)."]}, "run_times": ["structure search with the learned potential PET-MAD and D3 (216 atoms): 295 s on 16 vCPUs (AMD EPYC).", "r²SCAN+rVV10 potentials and edges of a bulk crystal in our DFT code (8 atoms): 4 s on 16 vCPUs (AMD EPYC).", "HSE06 band edges of a bulk crystal in our DFT code (8 atoms): 6 s on 16 vCPUs (AMD EPYC).", "r²SCAN+rVV10 relaxation of a slab in our DFT code, 4 runs (48 to 216 atoms): 68 to 3,776 s each on 16 vCPUs (Intel Xeon).", "r²SCAN+rVV10 single point of a slab in our DFT code (216 atoms): 305 s on 60 vCPUs (AMD EPYC).", "r²SCAN+rVV10 single point of a slab in our DFT code, 2 runs (48 to 168 atoms): 133 to 615 s each on 16 vCPUs (Intel Xeon)."]}